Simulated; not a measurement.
{"series": "Adsorption of aromatic rings on fluorinated monoclinic HfO₂(-111), with 18.3 F per nm²", "what_changes": "the ring", "about": "These values are gathered from the members' own records, and the series may have further members that aren't given here. A pair of members is compared in the methods that have both. The methods disagree on it if two put it in opposite orders, each by more than any stated margin, and it's otherwise too close to tell if one is within that margin. Signs are counted likewise. A percentage is null where the mean size is within the margin. Agreement between methods doesn't show that they're right.", "quantities": [{"quantity": "adsorption energy, in eV", "methods_and_checks": ["Plane-wave PAW DFT, with one adsorbate in a periodic slab's cell. A learned potential proposed the poses, r²SCAN+rVV10 relaxed the best, and the other functionals took its lowest structure, which they relaxed again on metals and left as it was elsewhere, so another form may be lower in them. Each value is for the lowest structure found in which the adsorbate stays whole, counted from the clean slab and the free adsorbate, and is negative for binding. A member that reacted in every start, or in effect in its lowest structure, is missing. Reactions weren't searched for and no barrier was calculated, so a member with no remark on a lower product may be only metastable too. Members can also differ in their cell, as each one's coverage shows, and unlike surfaces in their slab's thickness and in how fully they're ended."], "members": [{"member": "C6H6", "note": "0.8 per nm²; no bond to the surface; counted from a metastable form of the clean slab; its class is unchecked against measurements", "r²SCAN+rVV10": -0.57, "rev-vdW-DF2": -0.43, "RPBE-D3": -0.47, "HSE06-D3": -0.65, "ωB97M-V": -0.61}, {"member": "pyridine", "note": "0.8 per nm²; N bonded to the surface's Hf at 2.40 Å, with 1 Hf–F bond of the slab opened; counted from a metastable form of the clean slab; its class is unchecked against measurements", "r²SCAN+rVV10": -1.45, "rev-vdW-DF2": -1.21, "RPBE-D3": -1.06, "HSE06-D3": -1.49, "ωB97M-V": -1.45}, {"member": "pyrrole", "note": "0.8 per nm²; C partly bonded to the surface's Hf at 3.06 Å, hydrogen-bonded, with 1 Hf–F bond of the slab opened; counted from a metastable form of the clean slab; its class is unchecked against measurements", "r²SCAN+rVV10": -0.81, "rev-vdW-DF2": -0.61, "RPBE-D3": -0.54, "HSE06-D3": -0.83, "ωB97M-V": -0.79}, {"member": "thiophene", "note": "0.8 per nm²; S partly bonded to the surface's Hf at 3.35 Å, with 1 Hf–F bond of the slab opened; counted from a metastable form of the clean slab; its class is unchecked against measurements", "r²SCAN+rVV10": -0.63, "rev-vdW-DF2": -0.47, "RPBE-D3": -0.42, "HSE06-D3": -0.75, "ωB97M-V": -0.67}, {"member": "benzotriazole", "note": "0.8 per nm²; N bonded to the surface's Hf at 2.31 Å, with 2 Hf–F bonds of the slab opened; counted from a metastable form of the clean slab; its class is unchecked against measurements", "r²SCAN+rVV10": -1.72, "rev-vdW-DF2": -1.35, "RPBE-D3": -0.9, "HSE06-D3": -1.7, "ωB97M-V": -1.69}], "agreement": {"margin": 0.05, "all methods": {"on_each_member's_sign": {"agree": 5, "disagree": 0}, "on_each_pair's_order": {"agree": 8, "disagree": 1, "too_close_to_tell": 1}}, "rev-vdW-DF2 against r²SCAN+rVV10": {"on_each_member's_sign": {"agree": 5, "disagree": 0}, "on_each_pair's_order": {"agree": 9, "disagree": 0, "too_close_to_tell": 1}, "mean_difference": 0.222, "mean_absolute_difference_as_percent_of_the_mean_size": 21.4, "mean_absolute_difference_in_changes_between_members_as_percent_of_their_mean_size": 17.3}, "RPBE-D3 against r²SCAN+rVV10": {"on_each_member's_sign": {"agree": 5, "disagree": 0}, "on_each_pair's_order": {"agree": 8, "disagree": 1, "too_close_to_tell": 1}, "mean_difference": 0.358, "mean_absolute_difference_as_percent_of_the_mean_size": 34.6, "mean_absolute_difference_in_changes_between_members_as_percent_of_their_mean_size": 51.9}, "HSE06-D3 against r²SCAN+rVV10": {"on_each_member's_sign": {"agree": 5, "disagree": 0}, "on_each_pair's_order": {"agree": 10, "disagree": 0}, "mean_difference": -0.048, "mean_absolute_difference_as_percent_of_the_mean_size": 5.4, "mean_absolute_difference_in_changes_between_members_as_percent_of_their_mean_size": 10.9}, "ωB97M-V against r²SCAN+rVV10": {"on_each_member's_sign": {"agree": 5, "disagree": 0}, "on_each_pair's_order": {"agree": 10, "disagree": 0}, "mean_difference": -0.006, "mean_absolute_difference_as_percent_of_the_mean_size": 2.5, "mean_absolute_difference_in_changes_between_members_as_percent_of_their_mean_size": 6.4}}}]}